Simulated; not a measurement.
{"series": "Adsorption of H2 on hydroxylated (0001) faces of semiconductors", "what_changes": "the compound", "about": "These values are gathered from the members' own records, and the series may have further members that aren't given here. A pair of members is compared in the methods that have both. The methods disagree on it if two put it in opposite orders, each by more than any stated margin, and it's otherwise too close to tell if one is within that margin. Signs are counted likewise. A percentage is null where the mean size is within the margin. Agreement between methods doesn't show that they're right.", "quantities": [{"quantity": "adsorption energy, in eV", "methods_and_checks": ["Plane-wave PAW DFT, with one adsorbate in a periodic slab's cell. A learned potential proposed the poses, r²SCAN+rVV10 relaxed the best, and the other functionals took its lowest structure, which they relaxed again on metals and left as it was elsewhere, so another form may be lower in them. Each value is for the lowest structure found in which the adsorbate stays whole, counted from the clean slab and the free adsorbate, and is negative for binding. A member that reacted in every start, or in effect in its lowest structure, is missing. Reactions weren't searched for and no barrier was calculated, so a member with no remark on a lower product may be only metastable too. Members can also differ in their cell, as each one's coverage shows, and unlike surfaces in their slab's thickness and in how fully they're ended."], "members": [{"member": "4H-SiC(0001), with one OH on each top Si atom", "note": "1.0 per nm²; no bond to the surface; its class is unchecked against measurements", "r²SCAN+rVV10": -0.05, "rev-vdW-DF2": -0.05, "RPBE-D3": -0.07, "HSE06-D3": -0.06, "ωB97M-V": -0.06}, {"member": "GaN(0001), with OH on three in four of the top Ga atoms and H₂O on the rest", "note": "1.0 per nm²; no bond to the surface; counted from a metastable form of the clean slab; its class is unchecked against measurements", "r²SCAN+rVV10": -0.07, "rev-vdW-DF2": -0.07, "RPBE-D3": -0.09, "HSE06-D3": -0.09, "ωB97M-V": -0.07}, {"member": "hydroxylated wurtzite ZnO(0001), with 5.6 bridging OH per nm²", "note": "0.9 per nm²; no bond to the surface; its class is unchecked against measurements", "r²SCAN+rVV10": -0.1, "rev-vdW-DF2": -0.06, "RPBE-D3": -0.14, "HSE06-D3": -0.1, "ωB97M-V": -0.11}], "agreement": {"margin": 0.05, "all methods": {"on_each_member's_sign": {"agree": 2, "disagree": 0, "too_close_to_tell": 1}, "on_each_pair's_order": {"agree": 0, "disagree": 0, "too_close_to_tell": 3}}, "rev-vdW-DF2 against r²SCAN+rVV10": {"on_each_member's_sign": {"agree": 2, "disagree": 0, "too_close_to_tell": 1}, "on_each_pair's_order": {"agree": 0, "disagree": 0, "too_close_to_tell": 3}, "mean_difference": 0.0133, "mean_absolute_difference_as_percent_of_the_mean_size": 18.2, "mean_absolute_difference_in_changes_between_members_as_percent_of_their_mean_size": null}, "RPBE-D3 against r²SCAN+rVV10": {"on_each_member's_sign": {"agree": 2, "disagree": 0, "too_close_to_tell": 1}, "on_each_pair's_order": {"agree": 0, "disagree": 0, "too_close_to_tell": 3}, "mean_difference": -0.0267, "mean_absolute_difference_as_percent_of_the_mean_size": 36.4, "mean_absolute_difference_in_changes_between_members_as_percent_of_their_mean_size": null}, "HSE06-D3 against r²SCAN+rVV10": {"on_each_member's_sign": {"agree": 2, "disagree": 0, "too_close_to_tell": 1}, "on_each_pair's_order": {"agree": 0, "disagree": 0, "too_close_to_tell": 3}, "mean_difference": -0.01, "mean_absolute_difference_as_percent_of_the_mean_size": 13.6, "mean_absolute_difference_in_changes_between_members_as_percent_of_their_mean_size": null}, "ωB97M-V against r²SCAN+rVV10": {"on_each_member's_sign": {"agree": 2, "disagree": 0, "too_close_to_tell": 1}, "on_each_pair's_order": {"agree": 0, "disagree": 0, "too_close_to_tell": 3}, "mean_difference": -0.00667, "mean_absolute_difference_as_percent_of_the_mean_size": 9.1, "mean_absolute_difference_in_changes_between_members_as_percent_of_their_mean_size": null}}}]}